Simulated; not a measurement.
{"reaction": "TaH(CH3O)4 + AlH3 → TaH2(CH3O)3 + AlH2(CH3O)", "what": "Exchange of ligands in the gas: CH3O on Ta changes places with H on the Al of AlH3.", "about": "One reaction of two uncharged molecules in the gas. The first is a precursor for atomic layer or chemical vapour deposition, a fragment of one or the product of its earlier exchanges, and the other a co-reactant, etchant, by-product or radical that it may meet. Such reactions run where doses overlap, and are only analogues of those on a surface. The reaction was listed by rule, so the same pair may react faster in another way, and its molecules may never have been made. Each is taken as a monomer, though some, such as BH3 and many of Al's, dimerise. Formulas show which atoms are joined, and no multiple bonds.", "method": {"program": "PySCF 2.15.1, in Gaussian basis sets with density fitting. Elements beyond Kr have scalar-relativistic core potentials, and lighter ones no relativity.", "search": "The learned potential OrbMol-v2 searched each molecule's shapes, conformers and spins. It sought the path from random guesses with the bonds half made, and by drawing the free molecules together, and followed each saddle down on both sides. Isomers of one complex are taken to interconvert freely.", "structures": "The lowest few forms of each molecule and the lowest path's saddles were relaxed in ωB97X-D3(BJ), in def2-TZVP with def2-SVP on C and H. So were that path's intermediates, and the reactants' complex and the deepest one where the potential binds them by over 34 kJ/mol, in one whole spin. That functional also gave the harmonic vibrations (by finite differences), the dipoles, the Mayer bond orders and the Hirshfeld charges, whose free atoms are spherical, spin-restricted Hartree–Fock ones.", "energies": "Single points on those structures in def2-TZVPD, with no counterpoise correction. ωB97M-V is the main method, and each molecule has the spin that is lowest in it. Open shells are unrestricted, and so is a singlet saddle, pair's complex or molecule with a partly filled d shell, where ωB97X-D3(BJ) finds that lower. Those states were tested for stability only in that functional, from which the others start. The d⁰ molecules of Cr, Ru and Os were tested too, unless a doubt says otherwise, but are taken as open shells only where all four functionals prefer that by 8 kJ/mol or more, since exact exchange favours it. Other singlet molecules are restricted and untested. r²SCAN has no exact exchange, and usually puts barriers too low. Spin–orbit coupling is left out, but for the levels of free O, OH and halogen atoms, which are from separate first-order PBE0 runs in our DFT code.", "thermal_terms": "Ideal gases at 1 bar, of rigid rotors with unscaled harmonic vibrations, each in one conformer. The entropy of modes under about 100 cm⁻¹ is damped by Grimme's formula. All the methods share these terms.", "rates": "Transition-state theory from the free reactants over each saddle, with Eckart's tunnelling. That is in series with their meeting, as hard spheres 5 Å across, and with the products' parting, by detailed balance with such a meeting (or for a single product, with its falling apart at kT/h). They're forward rates, in the limit of high pressure, with any complex in a steady state. An error of 10 kJ/mol changes one eightfold at 300 °C. The shared entropies' error can be tenfold too, and isn't in the spread."}, "known_errors": ["Against measurements on small molecules, ωB97M-V missed three of our five marks. Its reaction enthalpies are off by 7 kJ/mol on average (8%) in 27 cases with no transition metal, which passed, and by 20 (24%) in 14 with one, which missed. Its 16 rates of abstraction are off threefold on average, which passed. Its 12 other rates are off twentyfold, and their changes between like cases by 106%, which missed. The worst are its only two of transition metals: Ti(NMe2)4 with NH3 is ten million times too slow, for no known reason, and Fe(CO)4 with H2, which changes spin, 20,000 times too fast. Its 20 activation energies are off by 7 kJ/mol (42%), which missed. In that order CCSD(T), which lacks that Ti case, is off by 6%, 16%, elevenfold, eightfold and 21%. Four more cases have no calculated rate. Nearly all the rates are of silanes and germanes, and none is of Mo, W, Ru, Rh or Ir, nor of an exchange between centres, a silylation, an addition to an oxo or a transfer of O.", "In 47 random cases with a rate, most of them small, a separate search from other random starts gave one over ten times higher in 1 (2%), by 300,000 times, and over ten times lower in 2.", "DFT refines only the potential's lowest saddle for a stage, unless that fails. "], "molecules": {"TaH(CH3O)4": {"spin": "singlet", "reacting_bonds": ["Ta–O 1.91 Å, order 1.06"], "charges_e": ["Ta +0.78"], "dipole_D": 1.76, "symmetry_number": 1}, "AlH3": {"spin": "singlet", "reacting_bonds": ["Al–H 1.59 Å, order 0.95"], "charges_e": ["Al +0.49"], "dipole_D": 0.0, "symmetry_number": 6}, "TaH2(CH3O)3": {"spin": "singlet", "reacting_bonds": ["Ta–H 1.79 Å, order 0.98"], "charges_e": ["Ta +0.70"], "dipole_D": 1.47, "symmetry_number": 1}, "AlH2(CH3O)": {"spin": "singlet", "reacting_bonds": ["Al–O 1.69 Å, order 1.17"], "charges_e": ["Al +0.56"], "dipole_D": 1.04, "symmetry_number": 1}}, "reaction_enthalpy_at_298_K_kJ_mol": {"ωB97M-V": 10.9, "PW6B95-D3(BJ)": 11.3, "PBE0-D3(BJ)": 12.3, "r²SCAN-D4": 12.9, "range": "2.0 kJ/mol, 17% of their mean size", "signs": "agree"}, "of_which_zero_point_kJ_mol": 5.6, "reaction_entropy_at_298_K_J_mol_K": 33.9, "ωB97M-V_reaction_free_energy_at_1_bar_kJ_mol": {"100 °C": -2.1, "200 °C": -6.1, "300 °C": -10.1, "400 °C": -14.2}, "paths": [{"whole_spin": "singlet", "tries": 88, "path": "The lowest found. A lower one may exist.", "stages": [{"no_barrier": "On the potential the free reactants can fall together into the products' complex with no barrier. ωB97X-D3(BJ) single points at 25 places on that approach, from +3 to -189 kJ/mol over those molecules in their lowest spins, show none over 4 kJ/mol, though one between two of them wouldn't show, and that functional and basis tend to bind more than ωB97M-V does."}], "lowest_complexes_found": [{"what": "the products' complex", "enthalpy_over_the_free_reactants_at_298_K_kJ_mol": {"ωB97M-V": -166.2, "PW6B95-D3(BJ)": -159.7, "PBE0-D3(BJ)": -156.0, "r²SCAN-D4": -158.7, "range": "10.2 kJ/mol, 6% of their mean size", "signs": "agree"}, "entropy_at_298_K_J_mol_K": -165.9, "parting": ["Ta–O 2.16 Å, order 0.46", "Al–H 3.21 Å, order 0.00"], "forming": ["Ta–H 1.78 Å, order 0.98", "Al–O 1.83 Å, order 0.68"], "other_bonds_between_the_two": ["O–Al 1.83 Å, order 0.65"], "charge_on_the_first_reactants_atoms_e": 0.12}, {"what": "the reactants' complex", "enthalpy_over_the_free_reactants_at_298_K_kJ_mol": {"ωB97M-V": -129.1, "PW6B95-D3(BJ)": -142.4, "PBE0-D3(BJ)": -140.5, "r²SCAN-D4": -143.8, "range": "14.7 kJ/mol, 11% of their mean size", "signs": "agree"}, "entropy_at_298_K_J_mol_K": -157.7, "parting": ["Ta–O 1.89 Å, order 1.11", "Al–H 1.68 Å, order 0.56"], "forming": ["Ta–H 2.02 Å, order 0.37", "Al–O 3.17 Å, order 0.00"], "other_bonds_between_the_two": ["Ta–Al 2.85 Å, order 0.37", "H–Al 1.68 Å, order 0.56"], "charge_on_the_first_reactants_atoms_e": 0.13}]}], "rates": {"no_saddle": "The methods enter only by the reaction's free energy, so their agreement says nothing of the rate's error.", "°C": [100, 200, 300, 400], "log10_rate_constant_cm3_per_molecule_and_s": {"ωB97M-V": [-9.6, -9.4, -9.3, -9.3], "PW6B95-D3(BJ)": [-9.6, -9.4, -9.3, -9.3], "PBE0-D3(BJ)": [-9.7, -9.5, -9.4, -9.3], "r²SCAN-D4": [-9.7, -9.5, -9.4, -9.3], "range": [0.1, 0.1, 0.1, 0.0]}, "ωB97M-V_log10_chance_per_collision": [-0.2, -0.1, -0.1, 0.0], "ωB97M-V_limited_at_300_°C_by": "the reactants' meeting, so this is only a ceiling, and the need to line up can make the real rate far lower"}, "doubts": ["Some of these results are doubtful; see the notes after them."], "notes_on_the_results": {"doubts": ["At 100 °C and 1 bar a complex's free energy in ωB97M-V is 102 kJ/mol under both the free reactants' and the products'. So once collisions have cooled it the pair can be held there, and the products may come far more slowly than this rate, which counts only free reactants."]}, "run_times": ["search over shapes, conformers and spins, with the learned potential OrbMol-v2, 4 runs (4 to 22 atoms): 13 to 107 s each on 4 vCPUs (AMD EPYC, Intel Xeon).", "ωB97X-D3(BJ) relaxations and vibrations, and single points in four functionals, in PySCF, 3 runs (18 to 22 atoms): 1,054 to 2,447 s each on 8 vCPUs (AMD EPYC, Intel Xeon).", "ωB97X-D3(BJ) relaxations and vibrations, and single points in four functionals, in PySCF, 2 runs (4 to 8 atoms): 15 to 79 s each on 4 vCPUs (AMD EPYC, Intel Xeon).", "search for a reaction's path, with the learned potential OrbMol-v2 (26 atoms): 537 s on 16 vCPUs (Intel Xeon).", "ωB97X-D3(BJ) single points along a path, in PySCF (26 atoms): 785 s on 16 vCPUs (AMD EPYC).", "ωB97X-D3(BJ) relaxation of a complex, its vibrations, and single points in four functionals, in PySCF, 2 runs (26 atoms): 2,601 to 3,187 s each on 16 vCPUs (AMD EPYC).", "search for forms with the ligands in other places, with the learned potential OrbMol-v2 (18 atoms): 74 s on 4 vCPUs (AMD EPYC)."]}